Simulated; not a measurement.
{"material": "Aea2 Si₂CN₄(100) on Fm-3m PbSe(110)", "family": "junctions of semiconductors and insulators", "design": {"substrate": "PbSe", "film": "Si2CN4", "fit": 1}, "method": "One abrupt interface between two stoichiometric slabs in vacuum, at 0 K, with the film strained to the substrate. Indices are on the axes of each space group's standard setting. Each crystal was relaxed beforehand in r²SCAN+rVV10 in VASP. The learned potential PET-MAD ranked its faces and endings, and with D3 chose the arrangement, and but for magnetic metals and some other magnets set the film's thinning and inner displacements and each slab's far face, which DFT holds as they are. r²SCAN+rVV10 in our DFT code (PAW, 480 eV, dipole correction) relaxed up to 6 Å on each side of the interface, and the same atoms of each slab alone, for up to three pairs of endings. The values are those of the pair with the highest work of separation less the cost of its two cuts, which is the potential's less what the bare slabs gain in DFT. Band edges are those of the unstrained bulk crystals in HSE06, plus any spin–orbit shift, lined up by the atoms' potentials in each slab's middle, and followed to the interface along any field there. The spin–orbit shifts of PbSe are HSE06's own, on that build. They're how far the whole zone's edges move, against the mean potential, when the coupling is turned on.", "check_against_measurements": {"summary": "The valence offsets were compared with published measurements on 103 pairs, whatever face was measured, and the conduction offsets on 40, many of them derived from measured gaps. They were 0.91 and 0.93 eV off (root mean square). Half of the valence offsets were within 0.38 eV, but 19 missed by over 1 eV, and the worst by 3.9 eV. Sorted afterwards, those with a face that is said to be made neutral by a partly filled plane, or with a warning of a field, did no better than predicting no change, and those with a gap of over 6 eV were about 1.2 eV off. The work and the dipole are unchecked. About a fifth of the library was added after this comparison: most of its magnets, ordered alloys and semimetals, every crystal of over 24 atoms, and those with Pr, Nd or a noble gas.", "properties": {"valence offset": {"bar": "missed, with a mean error in a change of 0.92 eV, against a bar of 0.35 and 1.76 for predicting no change", "least_change_taken_as_resolved": "0.95 eV"}, "conduction offset": {"bar": "missed, with a mean error in a change of 0.70 eV, against a bar of 0.35 and 1.42 for predicting no change", "least_change_taken_as_resolved": "0.95 eV"}}}, "known_limit": "Our DFT code often warns that a k-mesh, which is shifted off Γ, lacks the crystal's symmetry. For 107 bulk crystals with that warning, the HSE06 gaps were within 0.1 eV of VASP's. Its effect on the slabs is untested.", "warnings": ["Nothing tests how far the two crystals would react in time, or whether this interface could be grown. Other faces, endings or oxygen contents can give very different values."], "caution": "Some of these results are doubtful; see the notes after them.", "substrate": {"formula": "PbSe", "space_group": "Fm-3m", "lattice_lengths_A": [6.145, 6.145, 6.145], "face": "(110)", "cells_in_the_ending": 1, "outer_planes_before_relaxing": "PbSe, PbSe at 2.2 Å", "on_the_relaxed_bare_face": "each element's outermost atom lies at a depth of 0.0 Å for Se and 0.1 Å for Pb", "hse06_gap_eV": 0.15, "r2scan_rvv10_gap_without_spin_orbit_coupling_eV": 0.57, "spin_orbit_coupling_included": true, "bare_ionisation_energy_eV": 4.67, "bare_electron_affinity_eV": 4.51}, "film": {"formula": "Si2CN4", "space_group": "Aea2", "lattice_lengths_A": [5.447, 13.937, 4.835], "face": "(100)", "cells_in_the_ending": 1, "outer_planes_before_relaxing": "SiN, CN₂ at 0.7 Å, SiN at 1.3 Å, SiN at 2.8 Å", "on_the_relaxed_bare_face": "each element's outermost atom lies at a depth of 0.0 Å for N, 0.5 Å for Si and 0.6 Å for C", "note": "The lattice lengths are the unstrained crystal's, and the bare levels the strained film's.", "hse06_gap_eV": 5.76, "r2scan_rvv10_gap_without_spin_orbit_coupling_eV": 4.9, "spin_orbit_coupling_included": false, "bare_ionisation_energy_eV": 7.84, "bare_electron_affinity_eV": 2.07}, "fit": "3 cells of Si₂CN₄(100) on 4 of PbSe(110), with [01-1] along [1-1-2], in 106.8 Å² and 235 atoms; the film is strained by +3.8% and +1.8% in the plane and −1.8% along its normal", "values": {"valence_offset_eV": -2.03, "conduction_offset_eV": 3.58, "work_of_separation_J_per_m2": 0.59, "shortest_distance_across_A": 2.29, "interface_dipole_eV": 1.14, "alignment": "straddling (type I), with the lower conduction edge in PbSe and the higher valence edge in PbSe"}, "standard_errors": {}, "definitions": {"valence_offset_eV": "The film's valence edge less the substrate's.", "conduction_offset_eV": "The film's conduction edge less the substrate's.", "work_of_separation_J_per_m2": "The energy to part the interface into two relaxed slabs, with the film still strained.", "shortest_distance_across_A": "The shortest distance between an atom of the substrate and one of the film.", "interface_dipole_eV": "How far joining raises the film's levels against the substrate's, from where a common vacuum level puts them."}, "search": ["the learned potential PET-MAD, with D3's dispersion, relaxed 32 placings, and has a work of separation of 0.71 J/m² for this one", "PbSe ends, before relaxing and in one cell of its face, in PbSe, PbSe at 2.2 Å", "Si₂CN₄ ends, before relaxing and in one cell of its face, in SiN, CN₂ at 0.7 Å, SiN at 1.3 Å, SiN at 2.8 Å"], "other_endings": [], "bonding": "shortest distance across 2.29 Å (N–Pb, the film's atom first); contacts within 1.17 times their covalent radii and 0.7 Å of both atoms' shortest: N–Pb 2.8 per nm² at 2.29–2.43 Å, Si–Se 1.9 per nm² at 2.30–2.34 Å, Si–Pb 0.9 per nm² at 2.88 Å", "structure": {"cell_A": [[4.345, 6.145, 0.0], [-13.036, 6.145, 0.0], [0.0, 0.0, 56.0]], "symbols": "Pb Se Pb Se Pb Se Pb Se Pb Se Pb Se Pb Se Pb Se Pb Se Pb Se Pb Se Pb Se Pb Se Pb Se Pb Se Pb Se Pb Se Pb Se Pb Se Pb Se Pb Se Pb Se Pb Se Pb Se Pb Se Pb Se Pb Se Pb Se Pb Se Pb Se Pb Se Pb Se Pb Se Pb Se Pb Se Pb Se Pb Se Pb Se Pb Se Pb Se Pb Se Pb Se Pb Se Pb Se N Si N C N Si N N Si N C N Si N N Si N C N Si N N Si N C N Si N N Si N C N Si N N Si N C N Si N N Si N C N Si N N Si N C N Si N N Si N C N Si N N Si N C N Si N N Si N C N Si N N Si N C N Si N N Si N C N Si N N Si N C N Si N N Si N C N Si N N Si N C N Si N N Si N C N Si N N Si N C N Si N N Si N C N Si N N Si N C N Si N N Si N C N Si N", "substrate_atoms": 88, "positions_from_the_learned_potential_A": [[-8.69, 6.34, 7.45], [-8.69, 9.13, 7.41], [-6.52, 9.23, 9.35], [-6.52, 6.14, 9.38], [-8.69, 6.17, 11.76], [-8.69, 9.18, 11.76], [-6.52, 9.22, 13.84], [-6.52, 6.14, 13.84], [-8.69, 6.14, 16.01], [-8.69, 9.22, 16.01], [-6.52, 9.22, 18.19], [-6.52, 6.14, 18.19], [-8.69, 6.14, 20.36], [-8.69, 9.22, 20.36], [-6.52, 9.22, 22.53], [-6.52, 6.14, 22.53], [-8.77, 6.19, 24.93], [-8.69, 9.19, 24.58], [-6.45, 9.31, 27.31], [-6.56, 6.1, 27.2], [-8.8, 6.22, 29.24], [-8.92, 9.49, 29.23], [-4.34, 6.34, 7.45], [-4.35, 9.13, 7.41], [-6.52, 3.08, 9.35], [-2.17, 6.14, 9.38], [-4.34, 6.17, 11.76], [-4.34, 9.18, 11.76], [-6.52, 3.07, 13.84], [-2.17, 6.14, 13.84], [-4.35, 6.14, 16.01], [-4.35, 9.22, 16.01], [-6.52, 3.07, 18.19], [-2.17, 6.14, 18.19], [-4.35, 6.14, 20.36], [-4.35, 9.22, 20.36], [-2.17, 9.22, 22.53], [-2.17, 6.14, 22.53], [-4.49, 6.12, 24.88], [-4.36, 9.21, 24.82], [-2.45, 9.19, 27.01], [-2.17, 6.13, 26.79], [-4.76, 5.15, 29.76], [-4.32, 9.31, 29.12], [0.0, 0.2, 7.45], [-0.0, 2.99, 7.41], [2.17, 3.08, 9.35], [-10.86, 6.14, 9.38], [0.0, 0.03, 11.76], [0.0, 3.04, 11.76], [2.17, 3.07, 13.84], [-10.86, 6.14, 13.84], [0.0, 0.0, 16.01], [-0.0, 3.07, 16.01], [2.17, 3.07, 18.19], [-10.86, 6.14, 18.19], [-0.0, 0.0, 20.36], [-0.0, 3.07, 20.36], [2.17, 3.07, 22.53], [-10.86, 6.14, 22.53], [-8.64, 12.2, 24.76], [-0.02, 3.08, 24.65], [2.11, 3.15, 26.98], [-10.94, 6.17, 26.86], [3.43, 6.4, 29.34], [-0.08, 3.34, 28.79], [0.0, 6.34, 7.45], [-4.35, 2.99, 7.41], [-2.18, 3.08, 9.35], [2.17, 6.14, 9.38], [0.0, 6.17, 11.76], [-4.34, 3.04, 11.76], [-2.17, 3.07, 13.84], [2.17, 6.14, 13.84], [0.0, 6.14, 16.01], [-4.35, 3.07, 16.01], [-2.17, 3.07, 18.19], [2.17, 6.14, 18.19], [-0.0, 6.14, 20.36], [-4.35, 3.07, 20.36], [-2.17, 3.07, 22.53], [2.17, 6.14, 22.53], [-0.03, 6.19, 24.74], [-4.38, 3.1, 24.56], [-2.08, 3.07, 26.74], [2.25, 6.09, 26.63], [-1.26, 5.75, 29.46], [0.89, 7.65, 29.25], [-7.07, 4.74, 48.59], [-6.57, 3.3, 48.05], [-3.15, 8.06, 48.05], [-4.24, 7.5, 47.99], [-5.26, 6.88, 47.92], [-6.69, 5.97, 47.53], [-5.05, 3.09, 47.28], [-6.38, 5.22, 45.95], [-5.07, 4.06, 45.8], [-3.59, 4.86, 45.53], [-5.54, 9.68, 45.31], [-8.9, 4.21, 45.1], [-7.63, 5.32, 44.75], [-5.39, 2.84, 44.58], [-6.83, 4.89, 43.27], [-6.17, 3.29, 43.09], [-3.14, 8.39, 42.73], [-4.05, 7.62, 42.58], [-4.94, 6.81, 42.43], [-6.48, 6.12, 42.08], [-4.88, 3.18, 41.92], [-6.33, 5.23, 40.59], [-5.03, 4.06, 40.42], [-3.5, 4.76, 40.07], [-5.51, 9.68, 39.92], [-8.93, 4.3, 39.76], [-7.61, 5.33, 39.41], [-5.39, 2.84, 39.23], [-6.83, 4.89, 37.92], [-6.17, 3.29, 37.74], [-3.14, 8.39, 37.38], [-4.05, 7.62, 37.24], [-4.94, 6.81, 37.08], [-6.48, 6.12, 36.73], [-4.88, 3.18, 36.57], [-6.33, 5.22, 35.25], [-5.01, 4.08, 35.09], [-3.54, 4.89, 34.74], [-5.53, 9.67, 34.59], [-8.88, 4.2, 34.45], [-7.63, 5.31, 34.09], [-5.34, 2.85, 33.91], [-6.84, 4.88, 32.61], [-6.11, 3.33, 32.43], [-3.0, 8.3, 32.15], [-4.06, 7.74, 32.24], [-5.09, 7.11, 32.34], [-6.41, 6.26, 31.6], [-4.91, 3.32, 31.24], [-9.97, 8.83, 48.59], [-9.46, 7.4, 48.05], [-10.39, 6.01, 48.05], [-11.48, 5.45, 47.99], [-8.16, 10.98, 47.92], [-9.59, 10.06, 47.53], [-7.94, 7.18, 47.28], [-9.28, 9.31, 45.95], [-7.97, 8.15, 45.8], [-6.48, 8.96, 45.53], [0.26, 1.48, 45.31], [1.23, 2.16, 45.1], [-10.53, 9.42, 44.75], [-8.29, 6.94, 44.58], [-9.73, 8.99, 43.27], [-9.07, 7.38, 43.09], [-10.38, 6.34, 42.73], [-11.3, 5.57, 42.58], [-7.84, 10.9, 42.43], [-9.37, 10.21, 42.08], [-7.78, 7.28, 41.92], [-9.23, 9.32, 40.59], [-7.93, 8.16, 40.42], [-6.4, 8.86, 40.07], [0.28, 1.48, 39.92], [1.2, 2.25, 39.76], [-10.51, 9.43, 39.41], [-8.28, 6.94, 39.23], [-9.73, 8.99, 37.92], [-9.07, 7.38, 37.74], [-10.38, 6.34, 37.38], [-11.3, 5.57, 37.24], [-7.84, 10.9, 37.08], [-9.37, 10.21, 36.73], [-7.78, 7.28, 36.57], [-9.25, 9.32, 35.23], [-7.95, 8.16, 35.07], [-6.49, 8.96, 34.72], [0.3, 1.5, 34.53], [1.27, 2.18, 34.32], [-10.49, 9.43, 34.01], [-8.31, 6.92, 33.91], [-9.68, 8.95, 32.52], [-8.98, 7.35, 32.36], [-10.27, 6.28, 31.88], [-11.26, 5.59, 31.89], [-7.89, 11.03, 31.85], [-9.36, 10.23, 31.4], [-7.76, 7.16, 31.2], [0.17, 6.78, 48.59], [0.68, 5.35, 48.05], [-0.26, 3.96, 48.05], [-1.35, 3.4, 47.99], [-2.36, 2.78, 47.92], [-3.79, 1.87, 47.53], [2.2, 5.14, 47.28], [0.86, 7.27, 45.95], [2.17, 6.11, 45.8], [-0.69, 0.76, 45.53], [-2.64, 5.58, 45.31], [-1.66, 6.26, 45.1], [-0.39, 7.37, 44.75], [1.85, 4.89, 44.58], [0.41, 6.94, 43.27], [1.07, 5.33, 43.09], [-0.24, 4.29, 42.73], [-1.16, 3.52, 42.58], [-2.05, 2.71, 42.43], [-3.58, 2.02, 42.08], [2.36, 5.23, 41.92], [0.91, 7.28, 40.59], [2.21, 6.11, 40.42], [-0.6, 0.67, 40.07], [-2.61, 5.58, 39.92], [-1.69, 6.35, 39.76], [-0.37, 7.38, 39.41], [1.86, 4.89, 39.23], [0.41, 6.94, 37.92], [1.07, 5.33, 37.74], [-0.24, 4.29, 37.38], [-1.16, 3.52, 37.24], [-2.05, 2.71, 37.08], [-3.58, 2.02, 36.73], [2.36, 5.23, 36.57], [0.92, 7.27, 35.23], [2.22, 6.12, 35.07], [-0.65, 0.77, 34.72], [-2.58, 5.6, 34.54], [-1.59, 6.26, 34.33], [-0.33, 7.39, 34.02], [1.9, 4.91, 33.87], [0.48, 7.01, 32.49], [1.22, 5.41, 32.33], [-0.15, 4.37, 32.04], [-1.13, 3.66, 31.95], [-2.11, 2.96, 31.81], [-3.62, 2.24, 31.41], [2.44, 5.22, 31.19]], "relaxed_positions_A": [[-8.69, 6.34, 7.45], [-8.69, 9.13, 7.41], [-6.52, 9.23, 9.35], [-6.52, 6.14, 9.38], [-8.69, 6.17, 11.76], [-8.69, 9.18, 11.76], [-6.52, 9.22, 13.84], [-6.52, 6.14, 13.84], [-8.69, 6.14, 16.01], [-8.69, 9.22, 16.01], [-6.52, 9.22, 18.19], [-6.52, 6.14, 18.19], [-8.69, 6.14, 20.36], [-8.69, 9.22, 20.36], [-6.52, 9.22, 22.53], [-6.52, 6.14, 22.53], [-8.73, 6.3, 24.87], [-8.56, 9.29, 24.75], [-6.33, 9.4, 27.12], [-6.61, 6.39, 26.98], [-8.74, 6.4, 29.04], [-8.84, 9.55, 29.19], [-4.34, 6.34, 7.45], [-4.35, 9.13, 7.41], [-6.52, 3.08, 9.35], [-2.17, 6.14, 9.38], [-4.34, 6.17, 11.76], [-4.34, 9.18, 11.76], [-6.52, 3.07, 13.84], [-2.17, 6.14, 13.84], [-4.35, 6.14, 16.01], [-4.35, 9.22, 16.01], [-6.52, 3.07, 18.19], [-2.17, 6.14, 18.19], [-4.35, 6.14, 20.36], [-4.35, 9.22, 20.36], [-2.17, 9.22, 22.53], [-2.17, 6.14, 22.53], [-4.46, 6.14, 24.74], [-4.39, 9.27, 24.79], [-2.27, 9.16, 26.72], [-2.23, 6.21, 26.84], [-5.44, 4.46, 29.46], [-3.85, 9.66, 29.18], [0.0, 0.2, 7.45], [-0.0, 2.99, 7.41], [2.17, 3.08, 9.35], [-10.86, 6.14, 9.38], [0.0, 0.03, 11.76], [0.0, 3.04, 11.76], [2.17, 3.07, 13.84], [-10.86, 6.14, 13.84], [0.0, 0.0, 16.01], [0.0, 3.07, 16.01], [2.17, 3.07, 18.19], [-10.86, 6.14, 18.19], [0.0, 0.0, 20.36], [0.0, 3.07, 20.36], [2.17, 3.07, 22.53], [-10.86, 6.14, 22.53], [-8.61, 12.27, 24.72], [-0.02, 3.13, 24.68], [2.11, 3.21, 26.99], [-10.98, 6.27, 26.85], [3.43, 6.41, 29.37], [-0.1, 3.4, 28.82], [0.0, 6.34, 7.45], [-4.35, 2.99, 7.41], [-2.18, 3.08, 9.35], [2.17, 6.14, 9.38], [0.0, 6.17, 11.76], [-4.34, 3.04, 11.76], [-2.17, 3.07, 13.84], [2.17, 6.14, 13.84], [0.0, 6.14, 16.01], [-4.35, 3.07, 16.01], [-2.17, 3.07, 18.19], [2.17, 6.14, 18.19], [0.0, 6.14, 20.36], [-4.35, 3.07, 20.36], [-2.17, 3.07, 22.53], [2.17, 6.14, 22.53], [-0.01, 6.17, 24.73], [-4.37, 3.14, 24.57], [-2.07, 3.06, 26.76], [2.3, 6.16, 26.6], [-1.37, 5.77, 29.53], [0.83, 7.58, 29.25], [-7.02, 4.68, 48.6], [-6.51, 3.24, 48.06], [-3.1, 8.0, 48.06], [-4.19, 7.44, 47.99], [-5.21, 6.82, 47.92], [-6.64, 5.91, 47.54], [-4.99, 3.03, 47.28], [-6.33, 5.16, 45.95], [-5.02, 4.0, 45.8], [-3.53, 4.8, 45.54], [-5.48, 9.62, 45.31], [-8.85, 4.16, 45.1], [-7.58, 5.26, 44.75], [-5.34, 2.78, 44.59], [-6.78, 4.84, 43.28], [-6.12, 3.23, 43.1], [-3.08, 8.33, 42.74], [-4.0, 7.56, 42.59], [-4.89, 6.75, 42.44], [-6.42, 6.06, 42.09], [-4.83, 3.12, 41.92], [-6.28, 5.17, 40.6], [-4.98, 4.01, 40.42], [-3.45, 4.71, 40.07], [-5.46, 9.62, 39.92], [-8.88, 4.24, 39.77], [-7.56, 5.28, 39.41], [-5.33, 2.79, 39.23], [-6.78, 4.84, 37.93], [-6.12, 3.23, 37.75], [-3.08, 8.33, 37.39], [-4.0, 7.56, 37.24], [-4.89, 6.75, 37.09], [-6.42, 6.06, 36.74], [-4.83, 3.12, 36.57], [-6.29, 5.17, 35.25], [-4.97, 4.02, 35.09], [-3.5, 4.82, 34.73], [-5.48, 9.62, 34.62], [-8.85, 4.18, 34.54], [-7.6, 5.26, 34.12], [-5.32, 2.77, 33.95], [-6.85, 4.77, 32.63], [-6.14, 3.19, 32.5], [-3.03, 8.17, 32.27], [-4.06, 7.55, 32.14], [-5.06, 6.87, 32.05], [-6.48, 6.1, 31.58], [-4.99, 3.14, 31.29], [-9.91, 8.78, 48.6], [-9.41, 7.34, 48.06], [-10.34, 5.96, 48.06], [-11.43, 5.39, 47.99], [-8.1, 10.92, 47.92], [-9.53, 10.01, 47.54], [-7.89, 7.13, 47.28], [-9.22, 9.26, 45.95], [-7.91, 8.1, 45.8], [-6.43, 8.9, 45.54], [0.31, 1.43, 45.31], [1.29, 2.11, 45.1], [-10.48, 9.36, 44.75], [-8.23, 6.88, 44.59], [-9.68, 8.93, 43.28], [-9.01, 7.33, 43.1], [-10.33, 6.29, 42.74], [-11.24, 5.51, 42.59], [-7.79, 10.85, 42.44], [-9.32, 10.15, 42.09], [-7.73, 7.22, 41.92], [-9.17, 9.27, 40.6], [-7.87, 8.1, 40.42], [-6.35, 8.8, 40.07], [0.34, 1.43, 39.92], [1.26, 2.2, 39.77], [-10.46, 9.37, 39.41], [-8.23, 6.88, 39.23], [-9.68, 8.93, 37.93], [-9.01, 7.33, 37.75], [-10.33, 6.29, 37.39], [-11.24, 5.51, 37.24], [-7.79, 10.85, 37.09], [-9.32, 10.15, 36.74], [-7.73, 7.22, 36.57], [-9.19, 9.27, 35.23], [-7.9, 8.1, 35.07], [-6.43, 8.87, 34.71], [0.36, 1.43, 34.54], [1.34, 2.11, 34.35], [-10.44, 9.37, 34.01], [-8.24, 6.87, 33.88], [-9.65, 8.89, 32.5], [-8.98, 7.28, 32.35], [-10.26, 6.2, 31.95], [-11.27, 5.53, 31.94], [-7.91, 10.99, 31.89], [-9.35, 10.19, 31.39], [-7.78, 7.05, 31.16], [0.23, 6.73, 48.6], [0.73, 5.29, 48.06], [-0.2, 3.91, 48.06], [-1.29, 3.34, 47.99], [-2.31, 2.73, 47.92], [-3.74, 1.82, 47.54], [2.25, 5.08, 47.28], [0.91, 7.21, 45.95], [2.22, 6.05, 45.8], [-0.64, 0.7, 45.54], [-2.59, 5.52, 45.31], [-1.61, 6.2, 45.1], [-0.34, 7.31, 44.75], [1.91, 4.83, 44.59], [0.46, 6.88, 43.28], [1.12, 5.28, 43.1], [-0.19, 4.24, 42.74], [-1.11, 3.47, 42.59], [-2.0, 2.65, 42.44], [-3.53, 1.96, 42.09], [2.41, 5.17, 41.92], [0.97, 7.22, 40.6], [2.27, 6.05, 40.42], [-0.55, 0.61, 40.07], [-2.56, 5.52, 39.92], [-1.64, 6.29, 39.77], [-0.32, 7.33, 39.41], [1.91, 4.83, 39.23], [0.46, 6.88, 37.93], [1.12, 5.28, 37.75], [-0.19, 4.24, 37.39], [-1.11, 3.47, 37.24], [-2.0, 2.65, 37.09], [-3.53, 1.96, 36.74], [2.41, 5.17, 36.57], [0.97, 7.21, 35.24], [2.27, 6.05, 35.07], [-0.6, 0.71, 34.73], [-2.53, 5.51, 34.56], [-1.53, 6.17, 34.38], [-0.29, 7.31, 34.05], [1.94, 4.84, 33.87], [0.5, 6.93, 32.52], [1.22, 5.32, 32.34], [-0.15, 4.27, 32.09], [-1.15, 3.61, 31.97], [-2.16, 2.95, 31.81], [-3.63, 2.15, 31.43], [2.42, 5.15, 31.18]], "largest_force_eV_per_A": 0.077}, "notes_on_the_results": {"warnings": ["Spin–orbit coupling may close or invert PbSe's gap, so its edges may be out by a few tenths of an eV.", "The joined cell has next to no gap in r²SCAN, so the offsets depend on how the states there are filled.", "The joined cell has rearranged, moving an atom of Pb in PbSe by 2.1 Å, and another search could end elsewhere.", "The comparison with measurements had no search of the whole zone, and took every spin–orbit shift from r²SCAN, so it doesn't test how the edges of PbSe are found here."]}, "run_times": ["structure search with the learned potential PET-MAD and D3 (235 atoms): 904 s on 16 vCPUs (Intel Xeon).", "r²SCAN+rVV10 potentials and edges of a bulk crystal in our DFT code, 2 runs (2 to 14 atoms): 4 to 5 s each on 16 vCPUs (AMD EPYC).", "HSE06 band edges of a bulk crystal in our DFT code, 2 runs (2 to 14 atoms): 6 to 16 s each on 16 vCPUs (AMD EPYC).", "r²SCAN+rVV10 relaxation of a slab in our DFT code, 3 runs (88 to 235 atoms): 115 to 1,164 s each on 16 vCPUs (AMD EPYC, Intel Xeon).", "r²SCAN+rVV10 single point of a slab in our DFT code, 3 runs (88 to 235 atoms): 87 to 404 s each on 16 vCPUs (AMD EPYC, Intel Xeon).", "HSE06 band edges of PbSe, at listed points and over the zone, in our DFT code (2 atoms): 9 s on 16 vCPUs (Intel Xeon).", "HSE06 band edges of PbSe over the zone, without and with spin–orbit coupling, each started from r²SCAN, in our DFT code (2 atoms): 41 s on 16 vCPUs (Intel Xeon).", "HSE06 band edges of Si₂CN₄, at listed points and over the zone, in our DFT code (14 atoms): 15 s on 16 vCPUs (Intel Xeon)."]}